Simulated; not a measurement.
{"what": "One Ar atom of 15 eV hits bare Si(100), with buckled dimers (p(2×2)), after adding 13.5 F per nm², along the normal, as an ion from a plasma would", "aimed_at": "point 1 of an evenly scattered sequence", "series": "Other records change one of the energy, the projectile, the angle, the aim and the surface.", "method": "Born–Oppenheimer dynamics on r²SCAN forces from plane-wave PAW DFT in VASP, at a cutoff of 400 eV, with the PAW files Si_GW, H_GW, F_GW_new and Ar_GW, the Γ point, Gaussian smearing of 0.08 eV and no dipole correction. Our script moved the atoms by velocity Verlet, with a varying time step. The slab was relaxed in r²SCAN, to forces of 0.04 eV/Å, and starts at rest, with no thermal or zero-point motion. The Ar arrives as a neutral atom with 15 eV far from the surface, and stands for an ion that has been neutralised on its way in. The atoms at the slab's back are on weak springs, with friction and a mass of at least 16 daltons, so that they take up the shock as a deep solid would. Atoms over 6.1 Å to the side of the first contact have a weaker friction, which takes up what would have spread sideways, unless the projectile has touched them or they're off their sites. Spin-polarised states are tried as atoms come loose. They're also tried every 70 steps while a bond is broken. If a trial's state is lower, and the atom or group that gains the moment is loose, that gets the difference back as motion, having been pulled back by too high a state. Otherwise the difference is lost. Whatever comes clear of the slab is taken out of the cell, and its energy is corrected for the rest of its way by calculating it and the slab apart. The run ends 60 fs after the last atom had 1 eV or was on its way out, or at a limit of time or steps. It goes on for up to 510 fs after the hardest collision while a halogen, or a projectile heavier than He, is driven in and most of the energy is potential, since it may then rebound. If a bond has changed, an atom other than H is over 2 Å from its place, or the slab has gained or lost an atom, it's then relaxed with its back held, which is a sudden quench.", "surface": "The slab was cut from the bulk crystal, with 7 atomic layers and an H-capped back. The lowest 2 layers and their H are held. The p(2×2) buckling stands in for the real face's closely related c(4×2). The modified layer is the lowest of 15,369 structures that a search on learned potentials tried, of which r²SCAN+rVV10 in our DFT code relaxed and ranked the best. It needn't be the form that a plasma leaves. For this impact it was repeated sideways, to 2 times the area. The cell is Si₁₁₂F₃₂H₃₂, over 236 Å², and 10.9 Å thick. Here only 64 atoms count as its back, and the rest are free. Before the impact, as judged by distance, 32 of the cell's 32 F atoms are already bonded to the host (as 4 SiF, 8 SiF₂ and 4 SiF₃).", "known_errors": "This is one trajectory, and no yield or mean. The first collision changes smoothly with the aim and the energy, but what leaves and what damage stays can change wholly with a shift of a few tenths of an Å, as a real surface's vibrations would bring. The surface is undamaged, where one under a plasma is soon disordered. The electrons stay in their ground state, so an ion's neutralisation energy and any heating of the electrons are left out. Along the part of its path that lies no more than 1 Å outside the slab, Lindhard and Scharff's formula puts the projectile's loss to them at 0.3 eV (2% of its energy), which is only a rough guide for so slow an atom. The usual cells' sizes and frictions were tested with the learned potential NEP89 and a ZBL repulsion, on 780 impacts of Ar at 25 to 75 eV on 13 surfaces, against cells of about 800 to 1,500 atoms, which for the amorphous ones were wider but no deeper. The projectile's fate was the same in 97%, and the energy that it kept differed by a mean 0.4% of the impact's. Where either cell lost an atom off its top, both lost as many in about 70%. The counts of broken bonds differed by 28% of their mean. This sort of impact hasn't been checked against measurements.", "depths": "Depths count down from the host's top, which is the highest atom of its own elements in the slab at rest, outside any loose molecule, and are negative above that. Bonds are judged by distance.", "first_atoms_near_the_line_of_flight_in_r²SCAN": [{"atom": "F", "depth_Å": -0.98, "off_the_line_by_Å": 0.72, "bonded_to": "1 Si", "its_shortest_bond_Å": 1.6, "Bader_charge_e": -0.84}, {"atom": "Si", "depth_Å": 0.19, "off_the_line_by_Å": 1.81, "bonded_to": "3 Si and 1 F", "its_shortest_bond_Å": 1.6, "Bader_charge_e": 0.87}, {"atom": "F", "depth_Å": 0.81, "off_the_line_by_Å": 1.44, "bonded_to": "1 Si", "its_shortest_bond_Å": 1.62, "Bader_charge_e": -0.86}, {"atom": "Si", "depth_Å": 2.35, "off_the_line_by_Å": 1.8, "bonded_to": "4 Si", "its_shortest_bond_Å": 2.33}], "outcome_in_r²SCAN": "The Ar is reflected, and keeps 0.95 eV (6.3% of its energy). Nothing else leaves within 320 fs. Once relaxed, atoms of the slab that have moved by over 1 Å: 2 Si and 6 F (the deepest began 0.5 Å beneath the host's top), of which 1 took a like atom's place (1 with no change of bonds, as when a group turns). The furthest move is 2.89 Å. Bonds between its remaining atoms that are broken: 2 Si–Si and 1 Si–F. New ones: 1 Si–Si and 1 Si–F (1.62 to 2.36 Å).", "the_trajectory_in_r²SCAN": {"fs": 320, "steps": 118, "the_projectile's_greatest_depth_Å": -1.29, "its_closest_approaches_Å": {"F": 1.71, "Si": 2.98}, "what_came_clear": [{"what": "Ar", "through": "the top", "clear_after_fs": 261, "kinetic_energy_far_away_eV": 0.95, "degrees_from_the_normal": 51, "turned_by_degrees": 129, "cost_of_the_rest_of_its_way_when_taken_out_eV": 0.01}], "greatest_kinetic_energy_of_one_of_the_slab's_atoms_eV": {"Si": {"in_the_trajectory": 4.53, "from_a_head-on_collision_of_two_free_atoms": 14.54}, "F": {"in_the_trajectory": 3.27, "from_a_head-on_collision_of_two_free_atoms": 13.11}}, "where_the_energy_is_at_the_end_eV": {"the_motion_of_all_that_left": 0.95, "the_motion_of_all_that_stayed": 4.47, "potential_energy": 6.25, "taken_up_by_friction": 3.52, "lost_by_the_total's_error": -0.18}, "some_steps": {"columns": ["fs", "the projectile's depth, Å", "its kinetic energy, eV", "its nearest atom, Å", "the slab's kinetic energy, eV", "the potential energy, eV"], "rows": [[1.3, -4.16, 15.01, "F 3.27", 0.0, -0.01], [8.9, -3.51, 14.9, "F 2.64", 0.0, 0.1], [16.7, -2.87, 13.55, "F 2.05", 0.06, 1.38], [25.5, -2.24, 7.09, "F 1.71", 2.24, 5.68], [39.7, -1.72, 3.52, "F 2.10", 7.57, 3.9], [55.8, -1.43, 2.53, "F 2.30", 5.93, 6.55], [80.7, -1.3, 0.77, "F 2.43", 5.58, 8.69], [113.7, -1.54, 0.71, "F 2.68", 4.12, 10.18], [146.6, -1.92, 0.83, "F 3.00", 5.9, 7.95], [206.5, -2.71, 0.96, "F 3.17", 5.45, 7.43], [236.5, -3.12, 0.97, "F 3.43", 5.37, 7.04], [278.3, null, null, null, 5.06, 6.5], [320.1, null, null, null, 4.46, 6.25]]}}, "the_hardest_collision": {"about": "The step with the greatest force on the projectile, before anything had left. Its potential energy counts from the slab at rest and the projectile far away, and is a single point in each method on r²SCAN's structures. ", "fs": 25.5, "depth_Å": -2.24, "nearest_atom": "F", "distance_Å": 1.71, "r²SCAN_force_eV_per_Å": 18.0, "the_projectile's_kinetic_energy_eV": 7.09, "potential_energy_eV": {"r²SCAN": 5.68, "r²SCAN+rVV10": 5.58, "PBEsol": 5.44, "RPBE": 6.05}, "the_methods'_spread": "0.61 eV, which is 4% of the impact's energy", "potential_energy_in_tests_eV": {"r²SCAN with a cutoff of 600 eV": 5.65}}, "afterwards": {"about": "The slab was relaxed in r²SCAN to forces of 0.06 eV/Å, which can leave a few tenths of an eV of strain. The lasting energy is that of this slab, and of each atom or group that was taken out, relaxed and at rest, over the untouched slab's and the free projectile's. The other methods' are single points on r²SCAN's structures. One k-point couples the damage to its periodic images, so each method's value includes +0.00 eV, by which a shifted 2×2 mesh changes r²SCAN's on the same structures.", "lasting_energy_eV (negative is downhill)": {"r²SCAN": 1.87, "r²SCAN+rVV10": 1.95, "PBEsol": 1.78, "RPBE": 1.52}, "methods_on_its_sign": "they agree", "starting_places_with_no_like_atom_within_1_Å": "2 Si and 5 F", "the_furthest_moves_of_over_1_Å": ["F from -2.40 0.46 -0.53 to -2.17 -2.09 0.80", "F from 0.38 0.60 0.98 to -0.67 1.36 -1.04", "F from -2.54 -1.67 0.95 to -4.66 -1.80 0.77", "F from 3.35 3.50 0.78 to 3.58 3.28 2.72", "Si from 1.97 3.58 0.00 to 2.88 3.63 1.34", "F from -4.62 -0.41 0.35 to -3.16 0.18 0.17", "F from 1.20 4.84 0.59 to 2.20 5.04 1.58", "Si from 1.03 1.49 -0.19 to 1.83 2.31 -0.13"]}, "tests": [{"test": "The whole impact again in PBEsol, on the slab relaxed in that at the same lattice", "outcome": "The Ar is reflected, and keeps 0.95 eV (6.4% of its energy). Nothing else leaves within 369 fs. Once relaxed, atoms of the slab that have moved by over 1 Å: 2 Si and 5 F (the deepest began 0.6 Å beneath the host's top), of which 1 took a like atom's place (1 with no change of bonds, as when a group turns). The furthest move is 2.86 Å. Bonds between its remaining atoms that are broken: 2 Si–Si and 1 Si–F. New ones: 2 Si–F and 1 Si–Si (1.64 to 2.39 Å).", "the_projectile's_greatest_depth_Å": -1.18, "the_fastest_recoil_eV": 4.66}, {"test": "The whole impact again in RPBE, on the slab relaxed in that at the same lattice", "outcome": "The Ar is reflected, and keeps 1.20 eV (8.0% of its energy). Nothing else leaves within 316 fs. Once relaxed, atoms of the slab that have moved by over 1 Å: 2 Si and 6 F (the deepest began 0.6 Å beneath the host's top), of which 2 took a like atom's place (2 with no change of bonds, as when a group turns). The furthest move is 3.08 Å. Bonds between its remaining atoms that are broken: 2 Si–Si and 1 Si–F. New ones: 1 Si–Si and 1 Si–F (1.65 to 2.38 Å).", "the_projectile's_greatest_depth_Å": -1.25, "the_fastest_recoil_eV": 4.52}], "starting_structure": {"about": "36 atoms at and beneath the first contact, relaxed in r²SCAN. All places are in Cartesian Å, with x and y from the aim, and z from the host's top. The line of flight crosses x = y = 0 at z = 2.95.", "cell": [[10.872, 10.872, 0.0], [-10.872, 10.872, 0.0], [0.0, 0.0, 24.9]], "r²SCAN_gap_on_these_k-points_eV": 1.62, "atoms": ["F 0.38 0.60 0.98", "F -2.54 -1.67 0.95", "F 3.35 3.50 0.78", "F 3.62 0.01 0.70", "F 1.20 4.84 0.59", "F 1.09 -2.90 0.53", "F -4.49 2.67 0.50", "F -1.41 4.64 0.39", "F 4.21 -2.55 0.37", "F -4.62 -0.41 0.35", "Si 1.97 3.58 0.00", "Si 1.03 1.49 -0.19", "Si -3.22 -0.88 -0.23", "F -2.96 -4.29 -0.22", "F -2.40 0.46 -0.53", "F 3.19 -4.66 -0.55", "Si 3.11 0.36 -0.78", "F -0.44 -1.37 -0.81", "Si -1.97 -5.40 -0.85", "Si 0.69 -2.52 -0.96", "Si -4.84 2.99 -1.02", "Si 4.85 1.30 -2.12", "Si -0.44 -4.18 -2.14", "Si 2.34 -1.38 -2.16", "Si -3.13 4.01 -2.23", "Si -3.62 -1.88 -2.29", "Si 0.19 1.79 -2.35", "Si 1.89 3.54 -2.37", "Si -4.59 -0.07 -3.47", "Si -1.69 2.68 -3.48", "Si -1.81 -2.81 -3.51", "Si 3.74 -2.72 -3.51", "Si 1.02 -0.02 -3.59", "Si 3.64 2.65 -3.61", "Si -0.45 -1.38 -4.83", "Si 2.35 1.28 -5.00"]}, "run_times": ["r²SCAN relaxation in VASP (176 atoms): 3,871 s on 32 vCPUs (AMD EPYC).", "single points of a free atom or molecule in VASP, in several spin states (r²SCAN), 2 runs (1 atoms): 32 to 34 s each on 16 vCPUs (AMD EPYC, Intel Xeon).", "a leg of a r²SCAN trajectory in VASP, 2 runs (177 atoms): 4,005 to 7,296 s each on 32 vCPUs (AMD EPYC, Intel Xeon).", "r²SCAN relaxation in VASP, after an impact (176 atoms): 6,387 s on 32 vCPUs (Intel Xeon).", "single points in VASP (r²SCAN, r²SCAN+rVV10, PBEsol, RPBE), 3 runs (176 to 177 atoms): 573 to 704 s each on 32 vCPUs (AMD EPYC).", "single points of a free atom or molecule in VASP, in several spin states (r²SCAN, r²SCAN+rVV10, PBEsol, RPBE) (1 atoms): 54 s on 16 vCPUs (AMD EPYC).", "single point in VASP (r²SCAN), 4 runs (176 to 177 atoms): 257 to 718 s each on 32 vCPUs (AMD EPYC).", "r²SCAN single point in VASP, with Bader's charges by critic2 (176 atoms): 1,008 s on 32 vCPUs (AMD EPYC).", "PBEsol relaxation in VASP (176 atoms): 1,102 s on 32 vCPUs (AMD EPYC).", "single points of a free atom or molecule in VASP, in several spin states (PBEsol) (1 atoms): 13 s on 16 vCPUs (AMD EPYC).", "a leg of a PBEsol trajectory in VASP (177 atoms): 7,281 s on 32 vCPUs (Intel Xeon).", "PBEsol relaxation in VASP, after an impact (176 atoms): 1,610 s on 32 vCPUs (AMD EPYC).", "RPBE relaxation in VASP (176 atoms): 1,746 s on 32 vCPUs (AMD EPYC).", "single points of a free atom or molecule in VASP, in several spin states (RPBE) (1 atoms): 24 s on 16 vCPUs (AMD EPYC).", "a leg of a RPBE trajectory in VASP (177 atoms): 6,707 s on 32 vCPUs (AMD EPYC).", "RPBE relaxation in VASP, after an impact (176 atoms): 2,369 s on 32 vCPUs (Intel Xeon)."]}